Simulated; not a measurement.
{"formula": "Mg3Si2As4", "space_group": "C2/c", "property": "effective masses", "method": {"name": "r²SCAN without spin–orbit coupling or phonons, as the bare bands' conductivity masses, averaged over each edge's carriers at 300 K", "program": "The DFT code and BoltzTraP2 26.3.1", "known_error": "In our tests against HSE06 with spin–orbit coupling, r²SCAN's mean masses were 8% off for the electrons of 12 semiconductors and 13% off for the holes of nine, which were mostly too light."}, "notes": ["A carrier's mass is the harmonic mean over directions.", "The distance to the next band is the least at one k-point, among the states within 0.1 eV of the edge.", "Coordinates of k are in the reciprocal axes of the conventional cell."], "caution": "Some of these results are doubtful; see the notes after them.", "values": {"electron_mass_mₑ": 0.25, "electron_masses_by_direction_mₑ": {"along b": 0.17, "at 6° from the normal to the bc plane": 0.31, "at 6° from c": 0.36}, "electron_density_of_states_mass_mₑ": 0.41, "effective_density_of_conduction_states_at_300_K_per_cm3": 6.7e+18, "conduction_bottom_at": "near k = (0.5, 0, −0.25)", "distance_to_the_next_conduction_band_eV": 0.3, "hole_mass_mₑ": 0.63, "hole_masses_by_direction_mₑ": {"at 12° from c": 0.32, "along b": 0.74, "at 12° from the normal to the bc plane": 3.2}, "hole_density_of_states_mass_mₑ": 2.3, "effective_density_of_valence_states_at_300_K_per_cm3": 8.5e+19, "valence_top_at": "near k = (0.2, 1, 0.19)", "distance_to_the_next_valence_band_eV": 0.18}, "structure": {"cell": {"a": 8.523, "b": 15.453, "c": 6.659, "beta": 122.87}, "sites": [["Mg", "4e", 0, 0.0562, 0.25], ["Mg", "4e", 0, 0.3248, 0.25], ["Mg", "4e", 0, 0.5636, 0.25], ["Si", "8f", 0.1605, 0.1764, 0.8474], ["As", "8f", 0.2468, 0.3073, 0.7474], ["As", "8f", 0.2479, 0.4448, 0.2619]], "relaxed_in": "r²SCAN", "starting_structure": "a guess, made by putting other elements into another crystal's structure, and relaxing or resizing it with learned potentials"}, "ground_state": {"method": "r²SCAN", "program": "dft", "energy_above_hull_meV_per_atom": 79, "magnetic_order": "none"}, "notes_on_the_results": {"notes": ["With spin–orbit coupling the valence top is at Γ, so the holes' masses may differ from these.", "The remaining notes are on the crystal's structure and ground state.", "At its size, the gap in r²SCAN is typically 20 to 40% too narrow, by our tests, and can be under half the real one."]}, "run_times": {"this_property": ["r²SCAN single point with band energies, 6 runs (18 atoms, 36 k-points): from 13 s (bands at 54 k-points) to 23 s (bands at 320 k-points) on 16 vCPUs (AMD EPYC), summing to 1.9 min.", "r²SCAN single point with band energies (18 atoms, 36 k-points, bands at 2 k-points): 16 s on 4 vCPUs (AMD EPYC).", "BoltzTraP2, band interpolation and Boltzmann transport (18 atoms, 5 bands, 696 irreducible k-points): 27 s on 4 vCPUs (AMD EPYC).", "Together these used 34 vCPU-minutes."]}}